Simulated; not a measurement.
{"formula": "Ca3CuIn3Si2", "space_group": "P-62m", "property": "plasma frequency and Fermi velocity", "method": {"name": "r²SCAN", "program": "The DFT code and BoltzTraP2 26.3.1", "known_error": "In our tests on 28 metals, its plasma frequencies missed the measured ones by 13% in the median and were mostly too high, most of all in the magnets Fe and FeSn, at 1.7 and 2.6 times the measured."}, "notes": ["BoltzTraP2 interpolated the bands from 231 irreducible k-points. The sums over the Fermi surface are at 300 K, without spin–orbit coupling. The plasma frequency is Drude's, unscreened. All electrons are taken to have one mean free path λ, which isn't calculated. Correlations that make electrons heavier are left out."], "structure": {"cell": {"a": 7.273, "c": 4.406}, "sites": [["Ca", "3f", 0.4159, 0, 0], ["Cu", "1a", 0, 0, 0], ["In", "3g", 0.7538, 0, 0.5], ["Si", "2d", "1/3", "2/3", 0.5]], "relaxed_in": "r²SCAN", "starting_structure": "a guess, made by putting other elements into a known structure and scaling its cell"}, "values": {"plasma_frequency_eV": 3.03, "rms_fermi_velocity_1e5_m_per_s": 6.52, "resistivity_times_mean_free_path_1e-16_ohm_m2": 36.0, "lowest_plasma_frequency_eV": 2.94, "highest_plasma_frequency_eV": 3.2, "resistivity_times_mean_free_path_along_best_axis_1e-16_ohm_m2": 30.0, "resistivity_times_mean_free_path_along_worst_axis_1e-16_ohm_m2": 40.1}, "ground_state": {"method": "r²SCAN", "program": "dft", "energy_above_hull_meV_per_atom": 94, "magnetic_order": "none"}, "notes_on_the_results": {"notes": ["The plasma frequency is 2.94 eV in the ab plane and 3.20 along c, with a root mean square of 3.03. On their own k-mesh, these sums have 0.19 states per eV and atom at the Fermi level.", "The resistivity times λ is 40.1 × 10⁻¹⁶ Ω m² in the ab plane and 30.0 along c, with a harmonic mean of 36.0."]}, "run_times": {"this_property": ["r²SCAN single point with band energies, 2 runs (9 atoms, 324 k-points): 25 s (bands at 48 k-points) and 28 s (bands at 96 k-points) on 4 vCPUs (AMD EPYC).", "r²SCAN single point with band energies, 3 runs (9 atoms, 324 k-points): from 14 s (bands at 231 k-points) to 20 s (bands at 320 k-points) on 16 vCPUs (AMD EPYC), summing to 51 s.", "BoltzTraP2, band interpolation and Boltzmann transport, 3 runs (9 atoms, 5 bands): from 4 s (96 irreducible k-points) to 6 s (231 irreducible k-points) on 4 vCPUs (AMD EPYC), summing to 15 s.", "Together these used 18 vCPU-minutes."]}}